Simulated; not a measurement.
{"property": "nucleation of a metal on a surface: a small cluster, flat against heaped", "metal": "Ni", "atoms": 3, "substrate": "monolayer 1T-HfS₂", "series": ["Ni clusters on monolayer 1T-HfS₂, by the number of atoms", "Clusters of 3 atoms on monolayer 1T-HfS₂, by the metal", "Clusters of 3 Ni atoms, by the substrate"], "slab": "It's one free-standing layer. Its cell has 48 atoms.", "method": "Plane-wave PAW DFT, with a dipole correction, a 2×2 k-mesh and 0.03 eV of Gaussian smearing, from which the energies are extrapolated to none. r²SCAN+rVV10 (cutoff 510 eV) chose the structures. PBEsol (420 eV) and rev-vdW-DF2 (420 eV) relaxed those again wherever they give a value, with no wider search. Each of these has its own lattice constant. In the DFT code each final energy had a search for lower electronic states with collinear spins, which doesn't try every magnetic order. There is no spin–orbit, zero-point or thermal term, and no vibrations were calculated. The free atom is in each method's lowest state, which needn't be the real atom's.", "search": "The learned potentials PET-MAD-S v1.6.0 and PET-OMat-S v1.0.0 (with D3) and a third one relaxed 370 random, grown and altered starts, and any that split or came within 4.3 Å of its periodic image was dropped. r²SCAN+rVV10 at 450 eV on a 1×1 k-mesh shifted off Γ began to relax 12 of their low structures, and went on with 5, of which 2 had the full settings. A potential also chose some of the relaxations' steps, but every structure here ends on DFT's own forces (at most 0.06 eV/Å, or 0.08 in the other relaxed methods).", "definitions": "A cluster is heaped if an atom sits on top of others, or stands over 1.2 Å above one and clearly further from the slab, so an upright one counts. Any other is called flat, and can be tilted, puckered or even three-dimensional. Either may be a saddle. One under which a bond of the slab has parted counts apart, as reacted. Reactions, alloying and defects weren't searched for. But for their difference, the energies are of the lower of flat and heaped, and a positive binding is a gain.", "known_errors": "This method missed our own marks against measurements. In r²SCAN+rVV10, dimers' binding on metals had a median error of 47% (0.09 eV; always guessing the measured median gives 34%), too strong in 6 of 14, with the right sign in 10 of 11 changes over 0.1 eV. Lone atoms' binding, nearly all on metals, had a median error of 26% (0.53 eV; always guessing the measured median gives 15%), too strong in 21 of 26, with the right sign in 48 of 62 changes over 0.1 eV. Whether the flat cluster of six is the lower gave the observed wetting in 50 of 59 pairs, and wrongly said 'wets' in 9 and 'does not wet' in 0, while guessing that metals alone are wetted gets 50. No nitride, silica or passivated face was among these. A search of twice the effort from another seed, on 25 random pairs of this sort, ended over 0.1 eV lower for 8 of 129 structures and as much higher for 1 (by at most 1.2 eV, or 11% of that one's binding against free atoms). It found 6 forms that the first hadn't, and missed 3. With a denser mesh (and a metal one layer thicker) or a wider sheet, the binding per atom of 12 clusters of four against free atoms moved by at most 0.09 eV (2%). Heaped less flat moved by at most 0.11 eV (10% of its mean size), but for one case whose new search missed the lowest heap, by 2.0 eV.", "doubts": ["Some of these results are doubtful; see the notes after them."], "energies_eV": {"heaped less flat, for the whole cluster (positive if flat is lower)": {"r²SCAN+rVV10": 2.18, "rev-vdW-DF2": 2.45}, "binding per atom, against lone adatoms": {"r²SCAN+rVV10": -0.33, "PBEsol": -0.37, "rev-vdW-DF2": -0.31}, "binding of the last atom, against a lone adatom": {"r²SCAN+rVV10": -0.16, "PBEsol": -0.18, "rev-vdW-DF2": -0.14}, "energy per atom over the bulk metal": {"r²SCAN+rVV10": 0.95, "PBEsol": 0.58, "rev-vdW-DF2": 0.75}, "binding per atom, against free atoms": {"r²SCAN+rVV10": 3.9, "PBEsol": 4.88, "rev-vdW-DF2": 4.13}}, "agreement_on_the_sign": {"heaped less flat, for the whole cluster (positive if flat is lower)": "all 2 methods agree", "binding per atom, against lone adatoms": "all 3 methods agree"}, "changes_of_form": ["In PBEsol the heaped cluster became flat."], "structures_in_r²SCAN+rVV10": {"surface_cell_ang": [[14.53, 0.0], [7.27, 12.59]], "flat": {"shape": "planar", "raised_atoms": 0, "distances_between_neighbours_ang": [2.44, 2.44], "each_atom's_nearest_in_the_slab_ang": ["S 2.14, S 2.15, S 2.23", "S 2.13, S 2.13, Hf 2.44", "S 2.14, S 2.15, S 2.23"], "heights_over_the_clean_slab's_highest_atom_but_H_ang": [0.34, 0.75, 0.34], "largest_move_of_a_slab_atom_but_H_ang": 0.2, "bader_charge_e": 0.54, "atoms'_Hirshfeld_moments_muB": [0.0, 0.0, 0.0], "moment_of_the_cell_muB": 0.0, "highest_filled_and_lowest_empty_level_on_the_mesh_from_the_vacuum_eV": [-5.07, -4.76], "binding_within_the_cluster_lifted_off_and_frozen_eV": 3.57, "binding_of_that_frozen_cluster_to_the_slab_eV": 8.12, "distance_to_its_periodic_image_ang": 10.9, "atoms_from_its_middle_ang": ["Ni -0.46 1.84 -0.14", "Ni -0.90 -0.52 0.28", "Ni 1.36 -1.32 -0.14"], "nearest_slab_atoms_ang": ["S -0.52 -2.51 -0.37", "S -2.43 0.81 -0.37", "S 1.39 0.81 -0.39", "S 3.19 -2.41 -0.44", "S -0.50 3.97 -0.44", "Hf -0.45 -0.26 -2.11", "Hf 3.16 -0.28 -1.95", "Hf 1.34 2.87 -1.95", "Hf -2.31 2.88 -1.92", "Hf 1.34 -3.44 -1.92", "S 1.37 -1.36 -3.44", "S -0.49 1.86 -3.44"]}, "heaped": {"shape": "planar", "raised_atoms": 1, "distances_between_neighbours_ang": [2.3, 2.34, 2.37], "each_atom's_nearest_in_the_slab_ang": ["S 2.13, S 2.25, S 2.25", "S 2.21, S 2.38, S 2.40", "S 3.33"], "heights_over_the_clean_slab's_highest_atom_but_H_ang": [0.5, 1.01, 2.74], "largest_move_of_a_slab_atom_but_H_ang": 0.17, "bader_charge_e": 0.51, "atoms'_Hirshfeld_moments_muB": [0.1, 0.6, 1.5], "moment_of_the_cell_muB": 2.0, "highest_filled_and_lowest_empty_level_on_the_mesh_from_the_vacuum_eV": [-5.23, -4.59], "binding_within_the_cluster_lifted_off_and_frozen_eV": 4.36, "binding_of_that_frozen_cluster_to_the_slab_eV": 5.16, "distance_to_its_periodic_image_ang": 12.6, "atoms_from_its_middle_ang": ["Ni 0.88 -0.51 -0.92", "Ni -1.10 0.63 -0.41", "Ni 0.21 -0.12 1.32"], "nearest_slab_atoms_ang": ["S 2.70 -1.55 -1.34", "S -2.80 1.62 -1.41", "S -1.06 -1.53 -1.42", "S 0.80 1.69 -1.42", "Hf -0.95 0.55 -3.02", "Hf 0.83 -2.54 -2.84", "Hf 2.62 0.56 -2.84"]}}, "lone_adatom": {"binding_against_the_free_atom_eV": {"r²SCAN+rVV10": 4.22, "PBEsol": 5.25, "rev-vdW-DF2": 4.44}, "in_r²SCAN+rVV10": {"each_atom's_nearest_in_the_slab_ang": ["S 2.16, S 2.16, S 2.16"], "heights_over_the_clean_slab's_highest_atom_but_H_ang": [0.34], "largest_move_of_a_slab_atom_but_H_ang": 0.07, "bader_charge_e": 0.24, "atoms'_Hirshfeld_moments_muB": [0.0], "moment_of_the_cell_muB": 0.0, "highest_filled_and_lowest_empty_level_on_the_mesh_from_the_vacuum_eV": [-6.08, -4.99]}}, "free_atom's_unpaired_electrons": {"r²SCAN+rVV10": 2.0, "PBEsol": 2.0, "rev-vdW-DF2": 2.0, "HSE06+D3(BJ)": 2.0}, "bulk_metal_cohesive_energy_eV": {"r²SCAN+rVV10": 4.85, "PBEsol": 5.46, "rev-vdW-DF2": 4.88}, "clean_slab_in_r²SCAN+rVV10": {"band_edges_from_the_vacuum_on_a_3x3_mesh_through_Gamma_eV": [-6.71, -5.08]}, "other_runs": "Those of the lone adatom, the clean slab and the other references are in this pair's record of two atoms, and each smaller cluster's in its own.", "notes_on_the_results": {"doubts": ["The program questioned the state or energy of the free atom in rev-vdW-DF2 (unfinished_search)."]}, "run_times": ["relaxations with a learned potential, and not DFT, 4 runs (51 atoms): 1 to 4 s each on one shared H100.", "search for a cluster's structures on the learned potential PET-MAD-S v1.6.0 (51 atoms): 257 s on 8 vCPUs (AMD EPYC).", "search for a cluster's structures on the learned potential PET-OMat-S v1.0.0 (51 atoms): 183 s on 8 vCPUs (AMD EPYC).", "r²SCAN+rVV10 points of a first look at a cluster, in the DFT code, 5 runs (51 atoms): 167 to 441 s each on 8 vCPUs (AMD EPYC 9755, Intel Xeon).", "r²SCAN+rVV10 points of a first look at a cluster (first steps chosen on PET-OMat-S v1.0.0, corrected to them), in the DFT code, 4 runs (51 atoms): 174 to 605 s each on 8 vCPUs (AMD EPYC 9755, Intel Xeon).", "r²SCAN+rVV10 points of a first look at a cluster (first steps chosen on PET-MAD-S v1.6.0, corrected to them), in the DFT code, 3 runs (51 atoms): 135 to 268 s each on 8 vCPUs (AMD EPYC, AMD EPYC 9755).", "r²SCAN+rVV10 points that relax a cluster, in the DFT code, 2 runs (51 atoms): 322 to 399 s each on 8 vCPUs (Intel Xeon).", "r²SCAN+rVV10 points that relax a cluster (first steps chosen on PET-MAD-S v1.6.0, corrected to them), in the DFT code, 2 runs (51 atoms): 69 to 147 s each on 8 vCPUs (AMD EPYC 9755, Intel Xeon).", "r²SCAN+rVV10 points that relax a cluster, with the search for lower states, in the DFT code, 2 runs (51 atoms): 598 to 1,159 s each on 16 vCPUs (AMD EPYC, Intel Xeon 6975P-C).", "PBEsol points that relax a cluster, with the search for lower states, in the DFT code, 2 runs (51 atoms): 1,174 to 2,009 s each on 16 vCPUs (Intel Xeon).", "rev-vdW-DF2 points that relax a cluster, with the search for lower states, in the DFT code, 2 runs (51 atoms): 292 to 1,019 s each on 16 vCPUs (AMD EPYC, Intel Xeon).", "r²SCAN+rVV10 single points of a cluster lifted off its slab, with the search for lower states, in the DFT code, 2 runs (3 atoms): 497 to 545 s each on 8 vCPUs (AMD EPYC 9755)."]}